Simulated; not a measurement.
{"series": "Adsorption of the compounds SiX4 on Ge(100)-(2×1), with one Cl on each dimer atom", "what_changes": "the ligands", "about": "These values are gathered from the members' own records, and the series may have further members that aren't given here. A pair of members is compared in the methods that have both. The methods disagree on it if two put it in opposite orders, each by more than any stated margin, and it's otherwise too close to tell if one is within that margin. Signs are counted likewise. A percentage is null where the mean size is within the margin. Agreement between methods doesn't show that they're right.", "quantities": [{"quantity": "adsorption energy, in eV", "methods_and_checks": ["Plane-wave PAW DFT, with one adsorbate in a periodic slab's cell. A learned potential proposed the poses, r²SCAN+rVV10 relaxed the best, and the other functionals took its lowest structure, which they relaxed again on metals and left as it was elsewhere, so another form may be lower in them. Each value is for the lowest structure found in which the adsorbate stays whole, counted from the clean slab and the free adsorbate, and is negative for binding. A member that reacted in every start, or in effect in its lowest structure, is missing. Reactions weren't searched for and no barrier was calculated, so a member with no remark on a lower product may be only metastable too. Members can also differ in their cell, as each one's coverage shows, and unlike surfaces in their slab's thickness and in how fully they're ended."], "members": [{"member": "SiH4", "note": "0.8 per nm²; no bond to the surface; its class is unchecked against measurements", "r²SCAN+rVV10": -0.13, "rev-vdW-DF2": -0.12, "RPBE-D3": -0.13, "HSE06-D3": -0.18, "ωB97M-V": -0.15}, {"member": "SiF4", "note": "0.8 per nm²; no bond to the surface; its class is unchecked against measurements", "r²SCAN+rVV10": -0.23, "rev-vdW-DF2": -0.12, "RPBE-D3": -0.07, "HSE06-D3": -0.18, "ωB97M-V": -0.23}, {"member": "SiCl4", "note": "0.8 per nm²; no bond to the surface; its class is unchecked against measurements", "r²SCAN+rVV10": -0.27, "rev-vdW-DF2": -0.24, "RPBE-D3": -0.25, "HSE06-D3": -0.35, "ωB97M-V": -0.31}, {"member": "SiMe4", "note": "0.8 per nm²; no bond to the surface; its class is unchecked against measurements", "r²SCAN+rVV10": -0.28, "rev-vdW-DF2": -0.25, "RPBE-D3": -0.28, "HSE06-D3": -0.32, "ωB97M-V": -0.31}, {"member": "Si(OEt)4", "note": "0.8 per nm²; no bond to the surface; its class is unchecked against measurements", "r²SCAN+rVV10": -0.59, "rev-vdW-DF2": -0.52, "RPBE-D3": -0.52, "HSE06-D3": -0.61, "ωB97M-V": -0.63}], "agreement": {"margin": 0.05, "all methods": {"on_each_member's_sign": {"agree": 5, "disagree": 0}, "on_each_pair's_order": {"agree": 6, "disagree": 1, "too_close_to_tell": 3}}, "rev-vdW-DF2 against r²SCAN+rVV10": {"on_each_member's_sign": {"agree": 5, "disagree": 0}, "on_each_pair's_order": {"agree": 6, "disagree": 0, "too_close_to_tell": 4}, "mean_difference": 0.05, "mean_absolute_difference_as_percent_of_the_mean_size": 16.7, "mean_absolute_difference_in_changes_between_members_as_percent_of_their_mean_size": 24.7}, "RPBE-D3 against r²SCAN+rVV10": {"on_each_member's_sign": {"agree": 5, "disagree": 0}, "on_each_pair's_order": {"agree": 6, "disagree": 1, "too_close_to_tell": 3}, "mean_difference": 0.05, "mean_absolute_difference_as_percent_of_the_mean_size": 16.7, "mean_absolute_difference_in_changes_between_members_as_percent_of_their_mean_size": 40.2}, "HSE06-D3 against r²SCAN+rVV10": {"on_each_member's_sign": {"agree": 5, "disagree": 0}, "on_each_pair's_order": {"agree": 6, "disagree": 0, "too_close_to_tell": 4}, "mean_difference": -0.028, "mean_absolute_difference_as_percent_of_the_mean_size": 16.0, "mean_absolute_difference_in_changes_between_members_as_percent_of_their_mean_size": 29.9}, "ωB97M-V against r²SCAN+rVV10": {"on_each_member's_sign": {"agree": 5, "disagree": 0}, "on_each_pair's_order": {"agree": 7, "disagree": 0, "too_close_to_tell": 3}, "mean_difference": -0.026, "mean_absolute_difference_as_percent_of_the_mean_size": 8.7, "mean_absolute_difference_in_changes_between_members_as_percent_of_their_mean_size": 10.3}}}]}